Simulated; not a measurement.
{"material": "Fm-3m LiBr(100) on Pca2₁ CoAsS(010)", "family": "junctions of semiconductors and insulators", "design": {"substrate": "CoAsS", "film": "LiBr", "fit": 1}, "method": "One abrupt interface between two stoichiometric slabs in vacuum, at 0 K, with the film strained to the substrate. Indices are on the axes of each space group's standard setting. Each crystal was relaxed beforehand in r²SCAN+rVV10 in VASP. The learned potential PET-MAD ranked its faces and endings, and with D3 chose the arrangement, and but for magnetic metals and some other magnets set the film's thinning and inner displacements and each slab's far face, which DFT holds as they are. r²SCAN+rVV10 in our DFT code (PAW, 480 eV, dipole correction) relaxed up to 6 Å on each side of the interface, and the same atoms of each slab alone, for up to three pairs of endings. The values are those of the pair with the highest work of separation less the cost of its two cuts, which is the potential's less what the bare slabs gain in DFT. Band edges are those of the unstrained bulk crystals in HSE06, plus any spin–orbit shift from r²SCAN in VASP, lined up by the atoms' potentials in each slab's middle, and followed to the interface along any field there.", "check_against_measurements": {"summary": "The valence offsets were compared with published measurements on 103 pairs, whatever face was measured, and the conduction offsets on 40, many of them derived from measured gaps. They were 0.91 and 0.93 eV off (root mean square). Half of the valence offsets were within 0.38 eV, but 19 missed by over 1 eV, and the worst by 3.9 eV. Sorted afterwards, those with a face that is said to be made neutral by a partly filled plane, or with a warning of a field, did no better than predicting no change, and those with a gap of over 6 eV were about 1.2 eV off. The work and the dipole are unchecked. About a fifth of the library was added after this comparison: most of its magnets, ordered alloys and semimetals, every crystal of over 24 atoms, and those with Pr, Nd or a noble gas.", "properties": {"valence offset": {"bar": "missed, with a mean error in a change of 0.92 eV, against a bar of 0.35 and 1.76 for predicting no change", "least_change_taken_as_resolved": "0.95 eV"}, "conduction offset": {"bar": "missed, with a mean error in a change of 0.70 eV, against a bar of 0.35 and 1.42 for predicting no change", "least_change_taken_as_resolved": "0.95 eV"}}}, "known_limit": "Our DFT code often warns that a k-mesh, which is shifted off Γ, lacks the crystal's symmetry. For 107 bulk crystals with that warning, the HSE06 gaps were within 0.1 eV of VASP's. Its effect on the slabs is untested.", "warnings": ["Nothing tests how far the two crystals would react in time, or whether this interface could be grown. Other faces, endings or oxygen contents can give very different values."], "substrate": {"formula": "CoAsS", "space_group": "Pca2_1", "lattice_lengths_A": [5.544, 5.55, 5.539], "face": "(010)", "cells_in_the_ending": 1, "outer_planes_before_relaxing": "S₂, Co₂ at 0.6 Å, As₂ at 1.3 Å, As₂ at 2.8 Å", "on_the_relaxed_bare_face": "each element's outermost atom lies at a depth of 0.0 Å for S, 0.7 Å for Co and 1.2 Å for As", "hse06_gap_eV": 1.78, "r2scan_rvv10_gap_without_spin_orbit_coupling_eV": 1.12, "spin_orbit_coupling_included": true, "bare_ionisation_energy_eV": 6.12, "bare_electron_affinity_eV": 4.33}, "film": {"formula": "LiBr", "space_group": "Fm-3m", "lattice_lengths_A": [5.442, 5.442, 5.442], "face": "(100)", "cells_in_the_ending": 1, "outer_planes_before_relaxing": "LiBr, LiBr at 2.7 Å", "on_the_relaxed_bare_face": "each element's outermost atom lies at a depth of 0.0 Å for Br and 0.2 Å for Li", "note": "The lattice lengths are the unstrained crystal's, and the bare levels the strained film's.", "hse06_gap_eV": 6.13, "r2scan_rvv10_gap_without_spin_orbit_coupling_eV": 5.91, "spin_orbit_coupling_included": true, "bare_ionisation_energy_eV": 7.12, "bare_electron_affinity_eV": 0.99}, "fit": "2 cells of LiBr(100) on 1 of CoAsS(010), with [010] along [001], in 30.7 Å² and 76 atoms; the film is strained by +1.9% and +1.8% in the plane and −1.0% along its normal", "values": {"valence_offset_eV": -2.09, "conduction_offset_eV": 2.25, "work_of_separation_J_per_m2": 0.63, "shortest_distance_across_A": 2.44, "interface_dipole_eV": -1.09, "alignment": "straddling (type I), with the lower conduction edge in CoAsS and the higher valence edge in CoAsS"}, "standard_errors": {}, "definitions": {"valence_offset_eV": "The film's valence edge less the substrate's.", "conduction_offset_eV": "The film's conduction edge less the substrate's.", "work_of_separation_J_per_m2": "The energy to part the interface into two relaxed slabs, with the film still strained.", "shortest_distance_across_A": "The shortest distance between an atom of the substrate and one of the film.", "interface_dipole_eV": "How far joining raises the film's levels against the substrate's, from where a common vacuum level puts them."}, "search": ["the learned potential PET-MAD, with D3's dispersion, relaxed 32 placings, and has a work of separation of 0.68 J/m² for this one", "CoAsS ends, before relaxing and in one cell of its face, in S₂, Co₂ at 0.6 Å, As₂ at 1.3 Å, As₂ at 2.8 Å", "LiBr ends, before relaxing and in one cell of its face, in LiBr, LiBr at 2.7 Å"], "other_endings": [], "bonding": "shortest distance across 2.44 Å (Li–S, the film's atom first); contacts within 1.17 times their covalent radii and 0.7 Å of both atoms' shortest: Li–S 6.5 per nm² at 2.44 Å, Br–Co 6.5 per nm² at 2.84–2.85 Å", "structure": {"cell_A": [[5.539, 0.0, 0.0], [0.0, 5.544, 0.0], [0.0, 0.0, 53.76]], "symbols": "S S Co Co As As As As Co Co S S S S Co Co As As As As Co Co S S S S Co Co As As As As Co Co S S S S Co Co As As As As Co Co S S Li Br Li Br Li Br Li Br Li Br Li Br Li Br Li Br Li Br Li Br Li Br Li Br Li Br Li Br", "substrate_atoms": 48, "positions_from_the_learned_potential_A": [[3.51, 4.84, 7.4], [0.74, 3.47, 7.41], [5.51, 5.44, 8.08], [2.74, 2.87, 8.08], [2.1, 0.67, 8.59], [4.87, 2.1, 8.59], [4.87, 4.87, 10.16], [2.1, 3.44, 10.16], [2.76, 0.04, 10.86], [5.53, 2.73, 10.86], [0.68, 0.66, 11.45], [3.45, 2.11, 11.45], [3.44, 4.89, 12.9], [0.67, 3.43, 12.9], [0.0, 5.52, 13.51], [2.77, 2.8, 13.51], [2.12, 0.66, 14.23], [4.89, 2.11, 14.23], [4.89, 4.88, 15.67], [2.12, 3.44, 15.67], [2.77, 0.03, 16.39], [0.0, 2.74, 16.39], [0.67, 0.65, 17.0], [3.44, 2.12, 17.0], [3.44, 4.89, 18.45], [0.67, 3.43, 18.45], [0.0, 5.52, 19.06], [2.77, 2.8, 19.06], [2.12, 0.66, 19.78], [4.89, 2.11, 19.78], [4.89, 4.88, 21.22], [2.12, 3.44, 21.22], [2.77, 0.03, 21.94], [0.0, 2.74, 21.94], [0.67, 0.65, 22.55], [3.44, 2.12, 22.55], [3.44, 4.88, 24.0], [0.67, 3.43, 24.0], [5.53, 5.5, 24.6], [2.76, 2.82, 24.6], [2.11, 0.67, 25.31], [4.88, 2.1, 25.31], [4.86, 4.87, 26.8], [2.09, 3.45, 26.8], [2.74, 0.08, 27.43], [5.5, 2.7, 27.42], [0.69, 0.66, 28.0], [3.46, 2.12, 28.0], [0.41, 0.01, 46.13], [3.18, 0.01, 46.36], [3.19, 0.02, 43.67], [0.41, 0.01, 43.59], [3.18, 2.78, 40.93], [3.18, 0.01, 40.93], [3.18, 0.01, 38.24], [3.18, 2.78, 38.24], [3.18, 2.78, 35.54], [3.18, 0.01, 35.54], [3.17, 5.51, 32.93], [3.19, 2.74, 32.87], [3.1, 2.75, 30.32], [3.23, 5.31, 30.09], [3.18, 2.78, 46.13], [0.41, 2.78, 46.36], [0.42, 2.79, 43.67], [3.18, 2.78, 43.59], [0.41, 0.01, 40.93], [0.41, 2.78, 40.93], [0.41, 2.78, 38.24], [0.41, 0.01, 38.24], [0.41, 0.01, 35.54], [0.41, 2.78, 35.54], [0.39, 2.83, 32.92], [0.41, 0.04, 32.87], [0.33, 0.03, 30.32], [0.47, 3.0, 30.11]], "relaxed_positions_A": [[3.51, 4.84, 7.4], [0.74, 3.47, 7.41], [5.51, 5.44, 8.08], [2.74, 2.87, 8.08], [2.1, 0.67, 8.59], [4.87, 2.1, 8.59], [4.87, 4.87, 10.16], [2.1, 3.44, 10.16], [2.76, 0.04, 10.86], [5.53, 2.73, 10.86], [0.68, 0.66, 11.45], [3.45, 2.11, 11.45], [3.44, 4.89, 12.9], [0.67, 3.43, 12.9], [0.0, 5.52, 13.51], [2.77, 2.8, 13.51], [2.12, 0.66, 14.23], [4.89, 2.11, 14.23], [4.89, 4.88, 15.67], [2.12, 3.44, 15.67], [2.77, 0.03, 16.39], [0.0, 2.74, 16.39], [0.67, 0.65, 17.0], [3.44, 2.12, 17.0], [3.44, 4.89, 18.45], [0.67, 3.43, 18.45], [0.0, 5.52, 19.06], [2.77, 2.8, 19.06], [2.12, 0.66, 19.78], [4.89, 2.11, 19.78], [4.89, 4.88, 21.22], [2.12, 3.44, 21.22], [2.77, 0.03, 21.94], [0.0, 2.74, 21.94], [0.67, 0.65, 22.55], [3.44, 2.12, 22.55], [3.43, 4.89, 24.0], [0.66, 3.43, 24.0], [5.53, 5.51, 24.61], [2.76, 2.81, 24.61], [2.11, 0.67, 25.31], [4.88, 2.11, 25.31], [4.87, 4.87, 26.81], [2.1, 3.45, 26.81], [2.74, 0.07, 27.42], [5.51, 2.7, 27.42], [0.71, 0.66, 28.01], [3.48, 2.11, 28.01], [0.44, 0.01, 46.23], [3.21, 0.0, 46.45], [3.22, 0.01, 43.76], [0.44, 0.0, 43.68], [3.21, 2.78, 41.03], [3.21, 0.0, 41.03], [3.21, 0.0, 38.33], [3.21, 2.78, 38.33], [3.21, 2.78, 35.64], [3.21, 0.0, 35.64], [3.19, 5.51, 32.95], [3.21, 2.74, 32.96], [3.17, 2.75, 30.35], [3.26, 5.34, 30.2], [3.21, 2.78, 46.23], [0.44, 2.78, 46.45], [0.45, 2.78, 43.76], [3.21, 2.77, 43.68], [0.44, 0.0, 41.03], [0.44, 2.78, 41.03], [0.44, 2.78, 38.33], [0.44, 0.0, 38.33], [0.44, 0.0, 35.64], [0.44, 2.78, 35.64], [0.42, 2.82, 32.95], [0.44, 0.04, 32.96], [0.4, 0.02, 30.35], [0.49, 2.98, 30.21]], "largest_force_eV_per_A": 0.073}, "run_times": ["structure search with the learned potential PET-MAD and D3 (76 atoms): 160 s on 16 vCPUs (AMD EPYC).", "r²SCAN+rVV10 potentials and edges of a bulk crystal in our DFT code, 2 runs (2 to 12 atoms): 5 to 11 s each on 16 vCPUs (AMD EPYC, Intel Xeon).", "HSE06 band edges of a bulk crystal in our DFT code, 2 runs (2 to 12 atoms): 5 to 16 s each on 16 vCPUs (AMD EPYC).", "r²SCAN+rVV10 relaxation of a slab in our DFT code, 3 runs (28 to 76 atoms): 26 to 434 s each on 16 vCPUs (AMD EPYC).", "r²SCAN+rVV10 single point of a slab in our DFT code, 3 runs (28 to 76 atoms): 34 to 113 s each on 16 vCPUs (AMD EPYC, Intel Xeon)."]}